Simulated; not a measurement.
{"subject": "Segregation of N to the Σ11 (113)[1-10] symmetric tilt boundary of Au (fcc)", "series": ["Guests at the Σ11 (113)[1-10] symmetric tilt boundary of Au (fcc), in which the guest changes", "N at the grain boundaries of Au (fcc), in which the boundary changes", "N at the Σ11 (113)[1-10] symmetric tilt boundary of fcc metals, in which the host changes"], "method": "Plane-wave PAW r²SCAN, at a cutoff of 510 eV, with no spin–orbit coupling, zero-point energy or entropy. The periodic cell has 110 sites and one guest for every 0.71 nm² of the boundary, 8.7 Å from its images. Its size is fixed, and its second boundary, whose atoms are held, is 13.8 Å away. The learned potential PET-MAD proposed forms at the boundary from 47 starts. r²SCAN relaxed 7 of those forms, mostly the likeliest to be lowest. The perfect crystal, in a cell of 108 sites, was searched likewise. The starts had the guest both on sites and in holes, and an atom that it replaces goes to the perfect crystal. A guest beside a vacancy wasn't tried, and a large one may lie lower there. Relaxations ran to 0.015 eV/Å, looser than the program's default, on 6 k-points with a Gaussian smearing of 0.25 eV. Each energy is a single point on 29 k-points, at a smearing of 0.15 eV, with a search for lower electronic states, extrapolated to no smearing. In those the program solves a few k-points and interpolates to the rest, which isn't its default, and the search's trials take a coarser mesh. The other cells' meshes are about as dense. The other methods are such single points on r²SCAN's lowest structures, scaled to their own volume of Au: PBEsol (480 eV, lengths × 0.9893) and RPBE (480 eV, lengths × 1.0183). Neighbours are an element's atoms up to 1.25 times as far as its nearest. A segregation energy is a form's energy less that of the guest's lowest form in the perfect crystal, so a negative one means that the boundary binds it. Whether the guest would dissolve or precipitate isn't tested.", "known_errors": "In our tests on 14 cases in metals, twice the area moved the lowest segregation energy by 0.04 eV on average (6% of the mean size, and at most 0.20 eV), and the change in the work of separation by 0.05 eV on average (5% of the mean size, and at most 0.39 eV). Harder searches on other potentials found a form over 0.05 eV lower, in the bulk or at the boundary, in none of 40 random cases, and on the faces in 1 of 40.", "lab_check": "This sort missed its lab check, of segregation energies in metals. Differences between guests' enthalpies in one metal were off by 0.43 eV, or 139% of their measured size. The median of three of our higher-energy boundaries stood for a polycrystal. Ours is the lowest site's energy at 0 K, while a measurement is made hot, and averages over many sites.", "clean_boundary": {"method": "r²SCAN", "crystal": "fcc", "sigma": 11, "disorientation_deg": 50.48, "energy_J_m2": 0.129, "excess_volume_A": 0.14, "work_of_separation_J_m2": 2.0, "roomiest_hole_radius_A": 2.22, "roomiest_hole_radius_in_the_bulk_A": 2.06, "repeat_in_coincidence_cells": 1, "found_by": "A search of 3,383 trials on interatomic potentials, ranked by the learned PET-MAD, varied the grains' slide, the boundary's number of atoms and its repeat, at the crystal's composition. r²SCAN relaxed the lowest candidates, and this is the lowest of those that ended soundly, or the simplest that ties with it."}, "in_the_perfect_crystal": [{"form": "interstitial", "r²SCAN": {"nearest_site_of_the_clean_cell_A": 1.78, "guest_to_neighbours_A": {"Au": [2.07, 2.07, 2.07, 2.07]}, "guest_Voronoi_volume_A3": 13.1, "largest_move_of_the_host_A": 0.29, "guest_Bader_charge_e": -0.8}}, {"form": "in place of Au", "r²SCAN": {"site_without_the_guest": {"neighbours": "12 Au at a mean 2.92 Å", "Voronoi_volume_A3": 17.5}, "guest_off_that_site_A": 1.33, "guest_to_neighbours_A": {"Au": [2.08, 2.08, 2.09]}, "guest_Voronoi_volume_A3": 16.3, "largest_move_of_the_host_A": 0.13, "guest_Bader_charge_e": -0.69, "above_the_lowest_eV": 0.33}}], "at_the_boundary": [{"form": "interstitial, on the plane", "such_places_per_nm2": 7.09, "r²SCAN": {"nearest_site_of_the_clean_cell_A": 1.72, "guest_to_neighbours_A": {"Au": [2.11, 2.2, 2.2, 2.2, 2.2]}, "guest_Voronoi_volume_A3": 12.7, "largest_move_of_the_host_A": 0.39, "guest_Bader_charge_e": -0.81, "segregation_energy_eV": -0.36}}, {"form": "interstitial, 1.5 Å from the plane", "such_places_per_nm2": 14.18, "r²SCAN": {"nearest_site_of_the_clean_cell_A": 1.68, "guest_to_neighbours_A": {"Au": [2.07, 2.08, 2.09, 2.09]}, "guest_Voronoi_volume_A3": 13.6, "largest_move_of_the_host_A": 0.38, "guest_Bader_charge_e": -0.78, "segregation_energy_eV": -0.15}}, {"form": "interstitial, 0.9 Å from the plane", "such_places_per_nm2": 14.18, "r²SCAN": {"nearest_site_of_the_clean_cell_A": 1.74, "guest_to_neighbours_A": {"Au": [2.08, 2.08, 2.09, 2.1]}, "guest_Voronoi_volume_A3": 13.2, "largest_move_of_the_host_A": 0.34, "guest_Bader_charge_e": -0.78, "segregation_energy_eV": -0.14}}, {"form": "interstitial, 2.0 Å from the plane", "such_places_per_nm2": 14.18, "r²SCAN": {"nearest_site_of_the_clean_cell_A": 1.66, "guest_to_neighbours_A": {"Au": [2.08, 2.08, 2.09, 2.11]}, "guest_Voronoi_volume_A3": 13.6, "largest_move_of_the_host_A": 0.42, "guest_Bader_charge_e": -0.77, "segregation_energy_eV": -0.12}}, {"form": "interstitial, 3.4 Å from the plane", "such_places_per_nm2": 14.18, "r²SCAN": {"nearest_site_of_the_clean_cell_A": 1.77, "guest_to_neighbours_A": {"Au": [2.08, 2.08, 2.08, 2.08]}, "guest_Voronoi_volume_A3": 13.1, "largest_move_of_the_host_A": 0.32, "guest_Bader_charge_e": -0.78, "segregation_energy_eV": -0.07}}, {"form": "interstitial, 4.0 Å from the plane", "such_places_per_nm2": 14.18, "r²SCAN": {"nearest_site_of_the_clean_cell_A": 1.73, "guest_to_neighbours_A": {"Au": [2.08, 2.08, 2.08, 2.08]}, "guest_Voronoi_volume_A3": 13.2, "largest_move_of_the_host_A": 0.36, "guest_Bader_charge_e": -0.78, "segregation_energy_eV": -0.04}}], "lowest_form": {"segregation_energy_eV": {"r²SCAN": -0.36, "PBEsol": -0.5, "RPBE": -0.26}, "agreement": "The methods agree on the sign. In r²SCAN, PBEsol and RPBE the boundary binds the guest. They span 0.24 eV, or 48% of the largest."}, "cohesion": {"method": "The cell is parted at the weakest cut that was found for the clean boundary (others may be as weak) by 13 Å of vacuum, with a dipole correction, and relaxed. The change in the work of separation is the guest's energy on the faces less that in its lowest form at the boundary (Rice and Wang's measure), so a positive one strengthens it and a negative one embrittles it. This is ideal brittle parting, with no plasticity, and it matters only as far as the guest gathers there. r²SCAN relaxed 4 of the potential's forms on the faces.", "lab_check": "This sort passed its lab check, of the sign of a guest's effect on cohesion in metals. Most of those measurements are loose, and the size of the change is unchecked.", "with_the_guest_in_its_lowest_form_on_or_just_under_either_face": {"form": "added, 1.2 Å beyond the outermost plane of a face", "r²SCAN": {"guest_to_neighbours_A": {"Au": [2.02, 2.03, 2.03]}, "largest_move_of_the_host_A": 1.67, "guest_Bader_charge_e": -0.68, "change_in_work_function_eV": 0.44, "segregation_energy_eV": -1.13}, "change_in_work_of_separation_eV_per_guest": {"r²SCAN": -0.77, "PBEsol": -0.78, "RPBE": -0.92}, "at_this_coverage": {"r²SCAN": {"J_m2": -0.17, "percent_of_the_clean_work": -8.7}}, "agreement": "The methods agree on the sign. In r²SCAN, PBEsol and RPBE it lowers the work of separation of the boundary. They span 0.15 eV, or 16% of the largest."}, "with_the_guest_left_where_that_cut_finds_it": {"form": "added, 0.8 Å beyond the outermost plane of a face", "r²SCAN": {"guest_to_neighbours_A": {"Au": [2.02, 2.03, 2.03]}, "largest_move_of_the_host_A": 0.98, "guest_Bader_charge_e": -0.67, "change_in_work_function_eV": 0.27, "segregation_energy_eV": -0.83}, "change_in_work_of_separation_eV_per_guest": {"r²SCAN": -0.48, "PBEsol": -0.43, "RPBE": -0.59}, "at_this_coverage": {"r²SCAN": {"J_m2": -0.11, "percent_of_the_clean_work": -5.5}}, "agreement": "The methods agree on the sign. In r²SCAN, PBEsol and RPBE it lowers the work of this parting, which isn't the easiest. They span 0.16 eV, or 27% of the largest."}}, "structure": {"about": "The lowest form at the boundary, relaxed in r²SCAN, in Å, from the guest outwards. The boundary is normal to z.", "cell": [[7.291, 4.836, 0.0], [-7.291, 4.836, 0.0], [0.0, 0.0, 27.644]], "atoms": "N 0.00 0.00 0.00; Au 0.00 -2.11 0.00; Au -1.60 0.52 1.42; Au 1.60 0.52 1.42; Au 1.60 0.53 -1.42; Au -1.60 0.53 -1.42; Au 2.95 -1.78 0.00; Au -2.95 -1.78 0.00; Au 1.47 3.13 0.00; Au -1.47 3.13 0.00; Au -1.45 -2.15 2.53; Au 1.45 -2.15 2.53; Au 1.45 -2.15 -2.54; Au -1.45 -2.15 -2.54; Au 0.00 2.65 2.56; Au 0.00 2.65 -2.56; Au 0.00 0.05 3.81; Au 0.00 0.05 -3.82; Au -4.42 0.49 1.38; Au 4.42 0.49 1.38; Au 4.42 0.49 -1.38; Au -4.42 0.49 -1.38; Au 0.00 -4.47 1.41; Au 0.00 -4.47 -1.41; Au -2.94 2.73 2.56; Au 2.94 2.73 2.56; Au 2.95 2.73 -2.56; Au -2.95 2.73 -2.56; Au -2.92 0.07 3.86; Au 2.93 0.07 3.86; Au 2.92 0.07 -3.86; Au -2.93 0.07 -3.86; Au 0.00 -2.56 5.04; Au 0.00 -2.56 -5.04; Au -1.46 2.26 5.05; Au 1.46 2.26 5.05; Au 1.46 2.27 -5.06; Au -1.46 2.27 -5.06; Au -2.91 -2.56 5.06; Au 2.91 -2.56 5.06; Au 2.91 -2.56 -5.06; Au -2.91 -2.56 -5.06; Au -1.45 -0.37 6.31; Au 1.45 -0.37 6.31; Au -1.45 -0.36 -6.32; Au 1.45 -0.36 -6.32; Au -5.84 0.05 3.88; Au 5.84 0.05 3.88; Au 5.84 0.05 -3.88; Au -5.84 0.05 -3.88; Au -4.37 -0.37 6.32; Au 4.37 -0.37 6.32; Au -4.37 -0.36 -6.33; Au 4.37 -0.36 -6.33; Au 0.00 1.83 7.53; Au 0.00 4.46 6.34; Au 0.00 1.84 -7.53; Au 0.00 4.47 -6.34; Au -1.45 -3.00 7.53; Au 1.46 -3.00 7.53; Au -1.45 -2.99 -7.54; Au 1.46 -2.99 -7.54; Au -2.91 1.84 7.53; Au 2.92 1.84 7.53; Au -2.92 1.84 -7.54; Au 2.92 1.84 -7.54; Au 0.00 -0.81 8.80; Au 0.00 -0.80 -8.81; Au -2.91 -0.81 8.80; Au 2.91 -0.81 8.80; Au -2.91 -0.80 -8.81; Au 2.91 -0.80 -8.81; Au -1.46 1.41 9.99; Au 1.46 1.41 9.99; Au -1.46 1.41 -10.00; Au 1.46 1.41 -10.00; Au 0.00 -3.43 9.99; Au 0.00 -3.43 -10.00; Au -5.83 -0.80 8.80; Au 5.83 -0.80 8.80; Au -5.83 -0.80 -8.81; Au 5.83 -0.80 -8.81; Au -4.37 1.41 9.99; Au 4.38 1.41 9.99; Au -4.37 1.41 -10.00; Au 4.38 1.41 -10.00; Au -1.46 -1.24 11.31; Au 1.46 -1.24 11.31; Au -1.46 -1.24 -11.32; Au 1.46 -1.24 -11.32; Au 0.00 3.60 11.31; Au 0.00 3.60 -11.32; Au -4.37 -1.24 11.31; Au 4.38 -1.24 11.31; Au -4.37 -1.24 -11.32; Au 4.38 -1.24 -11.32; Au 0.00 0.97 12.44; Au 0.00 0.97 -12.46; Au -2.91 0.97 12.44; Au 2.92 0.97 12.44; Au -2.91 0.97 -12.46; Au 2.92 0.97 -12.46; Au -1.46 -3.87 12.44; Au 1.46 -3.87 12.44; Au -1.46 -3.87 -12.46; Au 1.46 -3.87 -12.46; Au 0.00 -1.65 13.82; Au -2.91 -1.65 13.82; Au 2.92 -1.65 13.82; Au -1.46 3.18 13.82; Au 1.46 3.18 13.82"}, "run_times": ["relaxations with the learned potential PET-MAD, which propose the guest's sites, 4 runs (108 to 110 atoms): 55 to 240 s each on 16 vCPUs (AMD EPYC, Intel Xeon).", "r²SCAN relaxation, 8 runs (108 to 110 atoms): 115 to 1,266 s each on 8 vCPUs (AMD EPYC, AMD EPYC 9755, Intel Xeon).", "r²SCAN single point, with a search for lower electronic states, in the DFT code, 14 runs (108 to 111 atoms): 341 to 3,222 s each on 16 vCPUs (AMD EPYC, AMD EPYC 9755, Intel Xeon, Intel Xeon 6975P-C).", "PBEsol stresses of the perfect crystal, for its lattice, in the DFT code (1 atoms): 5 s on 16 vCPUs (AMD EPYC).", "PBEsol single point, with a search for lower electronic states, in the DFT code, 4 runs (108 to 111 atoms): 267 to 500 s each on 16 vCPUs (AMD EPYC, Intel Xeon).", "RPBE stresses of the perfect crystal, for its lattice, in the DFT code (1 atoms): 8 s on 16 vCPUs (AMD EPYC).", "RPBE single point, with a search for lower electronic states, in the DFT code, 4 runs (108 to 111 atoms): 133 to 644 s each on 16 vCPUs (AMD EPYC, Intel Xeon).", "r²SCAN relaxation, 13 runs (110 to 111 atoms): 176 to 776 s each on 16 vCPUs (AMD EPYC, Intel Xeon).", "PBEsol single point, with a search for lower electronic states, in the DFT code, 3 runs (110 to 111 atoms): 30 to 34 s each on one H100.", "RPBE single point, with a search for lower electronic states, in the DFT code, 3 runs (110 to 111 atoms): 34 to 40 s each on one H100."]}